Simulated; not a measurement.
{"subject": "Diffusion of N along the coincidence interface of Ru(0001) with N-terminated wurtzite AlN(000-1)", "series": ["Solutes and the host's own atoms diffusing along the coincidence interface of Ru(0001) with N-terminated wurtzite AlN(000-1), in which the moving element changes", "Diffusion of N along interfaces of Ru (hcp), in which the liner or cap changes"], "method": "Plane-wave PAW r²SCAN, at a cutoff of 510 eV, with no spin–orbit coupling, zero-point energy, tunnelling or entropy. The periodic cell has 156 sites and one defect, 9.4 Å from its images. Its size is fixed, as are the atoms at its second interface, 15.0 Å away through the Ru and 10.3 Å on the other side. The perfect crystal's cell has 96 sites, and meshes that are about as dense. A learned potential proposed the defect's forms and the hops between them, some of several atoms at once, from 4.5 Å into the Ru, where heights are negative, to 1.0 Å beyond the interface. The guest wasn't tried on the sites of the AlN or inside that, where it may lie lower. An optimiser of ours then relaxed on r²SCAN's forces the forms that might be lowest, and the forms and saddles of the lowest routes, aiming at 0.03 eV/Å, on 6 k-points and with a Gaussian smearing of 0.25 eV. Those runs had no spin. Hops in which atoms pass from site to site in a ring round the cell were left out. Each relaxed hop was traced from end to end, in steps that move no atom by more than about 1 Å, so a short one may have no points but its ends and its top. No frequencies were calculated. Each energy is a single point on 31 k-points, with a search for lower electronic states, extrapolated from a smearing of 0.15 eV. There the program solves a few k-points and interpolates to the rest, and the search's trials take a coarser mesh. The other methods are such single points on r²SCAN's deciding structures, on 31 k-points, scaled to their own volume of Ru: PBEsol (480 eV, lengths × 0.9954) and RPBE (480 eV, lengths × 1.0116). Lengths, charges and moments are r²SCAN's. A route is a chain of hops that carries N on without end, at least partly along the named direction, and its migration barrier is its highest point over that defect's lowest form. Each activation energy counts from the lowest state in its own cell, so where the interface binds the mover it can have a higher one than the crystal and still carry more. An activation energy adds the cost of forming that defect from the lowest state of N in the same cell, with the host's atoms taken from or given to the perfect crystal. N was made to travel only as an interstitial.", "known_errors": "In random cases without a gap, a second search, twice as hard and on another potential, changed the easiest direction's value by 0.03 eV on average (2% of the mean value), and by over 0.1 eV in 4 of 32, and the other direction's by 0.02 eV on average (1% of the mean value), and by over 0.1 eV in 3 of 32. In tests, mostly of metals' grain boundaries, a new search in a cell of about twice the area changed the easiest direction's value by 0.15 eV on average (8% of the mean value), and by over 0.1 eV in 7 of 12, and the other direction's by 0.13 eV on average (6% of the mean value), and by over 0.1 eV in 3 of 11. One ordered boundary or interface at 0 K isn't a real one, which is more disordered and has many routes.", "lab_check": "This sort missed its lab check, of activation energies along wires' interfaces. Differences between liners or caps were off by 0.39 eV, or 128% of their measured size. Real liners and caps are often amorphous, and ours are crystals.", "clean_interface": {"method": "r²SCAN", "surface_cells_of_wire_and_partner": [4, 3], "angle_between_their_shortest_lattice_vectors_deg": 30.0, "wire_strain_percent": 0, "partner_principal_strains_percent": [0.5, 0.5], "wire_thickness_A": 15.0, "partner_thickness_A": 10.3, "wire_atoms_in_a_full_layer": 12, "wire_atoms_added_at_the_interface": 0, "wires_outer_layers": [{"atoms": 12, "spacing_from_the_partners_first_layer_A": 2.09}], "pairs_across_the_interface": {"Ru-Al": {"shortest_A": 2.83, "within_3.2_A": {"pairs_per_nm2": 11.8, "mean_A": 2.83}}, "Ru-N": {"shortest_A": 2.2, "within_2.6_A": {"pairs_per_nm2": 11.8, "mean_A": 2.2}}}, "work_of_separation_J_m2": 3.52, "work_of_parting_one_layer_within_the_wire_J_m2": 5.36, "found_by": "learned potentials' searches over translations and the number of the wire's atoms, with the lowest forms relaxed in r²SCAN. The orientation and termination were chosen, and the interface was kept sharp."}, "in_the_perfect_crystal": [{"defect": "N on a site", "searched": {"PET-MAD": {"starts": 7, "forms": 3}, "r²SCAN": {"forms": 1}}, "forms": [{"form": "A", "N": {"neighbours_A": {"Ru": [1.98, 1.98, 1.98, 1.98, 2.05]}, "next_atom_beyond_those_A": 3.24, "Voronoi_volume_A3": 11.2, "from_the_nearest_Ru_site_A": 1.76, "Bader_charge_e": -1.04}, "over_the_lowest_form_eV": {"r²SCAN": 0.0}}], "lowest_form_over_the_lowest_state_of_N_here_eV": {"r²SCAN": 1.59, "PBEsol": 1.79, "RPBE": 1.47}}, {"defect": "N as an interstitial", "searched": {"PET-MAD": {"starts": 23, "forms": 2, "paths": 15}, "r²SCAN": {"forms": 2, "paths": 2, "further_tops_looked_at": 1}}, "forms": [{"form": "A", "N": {"neighbours_A": {"Ru": [2.01, 2.01, 2.01, 2.01, 2.01, 2.01]}, "next_atom_beyond_those_A": 3.35, "Voronoi_volume_A3": 8.1, "Bader_charge_e": -1.13}, "over_the_lowest_form_eV": {"r²SCAN": 0.0}}], "lowest_form_over_the_lowest_state_of_N_here_eV": {"r²SCAN": 0.0, "PBEsol": 0.0, "RPBE": 0.0}, "main_hops": [{"hop": 1, "between_forms": ["A", "A"], "atoms_that_move_A": [["N", 2.13]], "N_at_the_top": {"neighbours_A": {"Ru": [1.81, 1.82, 1.82]}, "next_atom_beyond_those_A": 2.66, "Voronoi_volume_A3": 9.3, "Bader_charge_e": -0.94}, "top_over_its_two_ends_eV": {"r²SCAN": [1.01, 1.01]}, "top_over_the_lowest_form_eV": {"r²SCAN": 1.01}}], "lowest_route_in_any_direction": {"hops_in_a_repeat": 2, "repeat_A": 4.26, "highest_hop": 1, "migration_barrier_eV": {"r²SCAN": 1.01, "PBEsol": 1.06, "RPBE": 0.88}}}], "at_the_interface": [{"defect": "N on a site", "searched": {"PET-MAD": {"starts": 20, "forms": 9}, "r²SCAN": {"forms": 1}}, "forms": [{"form": "A", "N": {"height_A": -1.27, "neighbours_A": {"Ru": [1.93, 1.99, 2.03, 2.05]}, "next_atom_beyond_those_A": 2.7, "Voronoi_volume_A3": 11.8, "from_the_nearest_Ru_site_A": 1.05, "Bader_charge_e": -0.93}, "over_the_lowest_form_eV": {"r²SCAN": 0.0}}], "lowest_form_over_the_lowest_state_of_N_here_eV": {"r²SCAN": 0.0, "PBEsol": 0.16, "RPBE": 0.0}}, {"defect": "N as an interstitial", "searched": {"PET-MAD": {"starts": 82, "forms": 20, "paths": 411}, "r²SCAN": {"forms": 7, "paths": 4, "further_tops_looked_at": 27}}, "forms": [{"form": "A", "N": {"height_A": -0.08, "neighbours_A": {"N": [1.42]}, "next_atom_beyond_those_A": 1.92, "Voronoi_volume_A3": 8.7, "Bader_charge_e": -0.76}, "over_the_lowest_form_eV": {"r²SCAN": 0.0}}, {"form": "B", "N": {"height_A": -2.17, "neighbours_A": {"Ru": [1.88, 1.92, 1.92, 1.92]}, "next_atom_beyond_those_A": 2.83, "Voronoi_volume_A3": 9.7, "Bader_charge_e": -0.97}, "atoms_between_sites": ["N", "Ru"], "host_atoms_well_off_their_sites": 1, "over_the_lowest_form_eV": {"r²SCAN": 0.01}}, {"form": "C", "N": {"height_A": -1.0, "neighbours_A": {"Ru": [1.84, 1.85, 1.85, 2.1]}, "next_atom_beyond_those_A": 2.76, "Voronoi_volume_A3": 9.8, "Bader_charge_e": -0.93}, "over_the_lowest_form_eV": {"r²SCAN": 0.48}}, {"form": "D", "N": {"height_A": -1.61, "neighbours_A": {"Ru": [1.88, 1.96, 1.97, 1.99, 2.2]}, "next_atom_beyond_those_A": 2.51, "Voronoi_volume_A3": 8.9, "Bader_charge_e": -1.05}, "over_the_lowest_form_eV": {"r²SCAN": 0.56}}], "lowest_form_over_the_lowest_state_of_N_here_eV": {"r²SCAN": 0.04, "PBEsol": 0.0, "RPBE": 0.07}, "main_hops": [{"hop": 1, "between_forms": ["B", "D"], "atoms_that_move_A": [["N", 1.3]], "N_at_the_top": {"height_A": -1.92, "neighbours_A": {"Ru": [1.86, 1.92, 1.92, 2.11]}, "next_atom_beyond_those_A": 2.48, "Voronoi_volume_A3": 9.4, "Bader_charge_e": -0.99}, "top_over_its_two_ends_eV": {"r²SCAN": [0.9, 0.36]}, "top_over_the_lowest_form_eV": {"r²SCAN": 0.91}}, {"hop": 2, "between_forms": ["C", "D"], "atoms_that_move_A": [["N", 2.06]], "N_at_the_top": {"height_A": -1.51, "neighbours_A": {"Ru": [1.8, 1.89, 1.9]}, "next_atom_beyond_those_A": 2.39, "Voronoi_volume_A3": 9.8, "Bader_charge_e": -0.99}, "top_over_its_two_ends_eV": {"r²SCAN": [0.65, 0.57]}, "top_over_the_lowest_form_eV": {"r²SCAN": 1.13}}], "lowest_route_along_[2-1-10]": {"hops_in_a_repeat": 4, "repeat_A": {"[2-1-10]": 2.7, "[01-10]": 4.69}, "highest_hop": 2, "migration_barrier_eV": {"r²SCAN": 1.13, "PBEsol": 1.35, "RPBE": 1.08}}, "lowest_route_along_[01-10]": {"hops_in_a_repeat": 4, "repeat_A": {"[2-1-10]": 2.7, "[01-10]": 4.69}, "highest_hop": 2, "migration_barrier_eV": {"r²SCAN": 1.13, "PBEsol": 1.35, "RPBE": 1.08}}}], "result": {"in the perfect crystal": {"carried_in_r²SCAN_by": "N as an interstitial", "activation_energy_eV": {"r²SCAN": 1.01, "PBEsol": 1.06, "RPBE": 0.88}}, "along [2-1-10]": {"carried_in_r²SCAN_by": "N as an interstitial", "activation_energy_eV": {"r²SCAN": 1.17, "PBEsol": 1.35, "RPBE": 1.14}}, "along [01-10]": {"carried_in_r²SCAN_by": "N as an interstitial", "activation_energy_eV": {"r²SCAN": 1.17, "PBEsol": 1.35, "RPBE": 1.14}}, "segregation_energy_eV_negative_if_bound": {"r²SCAN": -0.63, "PBEsol": -0.6, "RPBE": -0.62}, "easiest_top_over_the_lowest_state_in_the_perfect_crystal_eV": {"r²SCAN": 0.54, "PBEsol": 0.75, "RPBE": 0.53}, "easiest_direction_less_the_perfect_crystal_eV": {"r²SCAN": 0.16, "PBEsol": 0.28, "RPBE": 0.27}, "agreement": "The methods agree on the sign. In r²SCAN, PBEsol and RPBE the activation energy is higher along the interface. They span 0.12 eV, or 43% of the largest.", "with_the_segregation_energy_counted": {"about": "That difference plus the segregation energy is the change in the activation energy of the flux of N, while it's dilute and in equilibrium with the perfect crystal. A strongly bound one soon fills its sites, and then gains less.", "easiest_direction_less_the_perfect_crystal_eV": {"r²SCAN": -0.46, "PBEsol": -0.32, "RPBE": -0.35}, "agreement": "The methods agree on the sign. In r²SCAN, PBEsol and RPBE that flux has a lower activation energy along the interface. They span 0.14 eV, or 30% of the largest."}, "log10_rates": {"about": "The common logarithm of (kT/h) exp(−E/kT), per second, with that activation energy as E. The prefactor is assumed, and entropies and correlation are left out, so it may be off by a few powers of ten.", "at_100_C": {"easiest direction": {"r²SCAN": -2.9, "PBEsol": -5.3, "RPBE": -2.5, "spread": 2.8}, "perfect crystal": {"r²SCAN": -0.8, "PBEsol": -1.4, "RPBE": 1.0, "spread": 2.4}}, "at_400_C": {"easiest direction": {"r²SCAN": 4.4, "PBEsol": 3.0, "RPBE": 4.6, "spread": 1.6}, "perfect crystal": {"r²SCAN": 5.6, "PBEsol": 5.2, "RPBE": 6.6, "spread": 1.4}}}}, "structures": {"of": "N as an interstitial, at the interface, relaxed in r²SCAN", "cell_A": [[8.1129, 4.684, 0.0], [-8.1129, 4.684, 0.0], [0.0, 0.0, 25.2926]], "interface_at_z_A": 12.65, "symbols": "Ru Ru Ru Ru N N N Al Al Al Ru Ru Ru Ru N N N Al Al Al Ru Ru Ru Ru N N N Al Al Al Ru Ru Ru Ru Ru Ru Ru Ru Ru Ru Ru Ru Ru Ru Ru Ru Ru Ru Ru Ru Ru Ru Ru Ru N N N Al Al Al N N N Al Al Al N N N Al Al Al Ru Ru Ru Ru Ru Ru Ru Ru Ru Ru Ru Ru Ru Ru Ru Ru Ru Ru Ru Ru Ru Ru Ru Ru N N N Al Al Al N N N Al Al Al N N N Al Al Al Ru Ru Ru Ru Ru Ru Ru Ru Ru Ru Ru Ru Ru Ru Ru Ru Ru Ru Ru Ru Ru Ru Ru Ru N N N Al Al Al N N N Al Al Al N N N Al Al Al N", "lowest_form_A": [[0.45, 0.8, 24.23], [-0.9, 3.12, 24.23], [1.81, 3.13, 24.2], [3.17, 0.78, 24.23], [3.61, 0.01, 21.11], [-1.79, 3.13, 21.11], [0.91, 1.56, 21.11], [2.7, 1.58, 21.74], [2.7, 4.67, 21.74], [0.03, 3.13, 21.74], [-2.25, 5.48, 24.23], [-3.6, 7.8, 24.23], [-0.89, 7.81, 24.2], [0.47, 5.47, 24.23], [0.9, 4.7, 21.11], [-4.49, 7.81, 21.11], [-1.8, 6.24, 21.11], [-0.0, 6.27, 21.74], [-0.0, 9.36, 21.74], [-2.68, 7.81, 21.74], [3.16, 5.48, 24.23], [1.8, 7.8, 24.23], [4.51, 7.81, 24.2], [5.88, 5.47, 24.23], [6.31, 4.7, 21.11], [0.92, 7.81, 21.11], [3.61, 6.24, 21.11], [5.41, 6.27, 21.74], [5.41, 9.36, 21.74], [2.73, 7.81, 21.74], [-0.91, 1.55, 1.01], [-2.27, 3.91, 1.01], [0.44, 3.87, 1.0], [1.82, 1.55, 1.01], [0.44, 0.75, 3.12], [-0.92, 3.09, 3.13], [1.78, 3.09, 3.13], [3.14, 0.74, 3.12], [-0.94, 1.5, 5.26], [-2.29, 3.85, 5.27], [0.42, 3.85, 5.26], [1.77, 1.51, 5.27], [0.4, 0.69, 7.38], [-0.95, 3.04, 7.39], [1.76, 3.04, 7.4], [3.11, 0.71, 7.4], [-0.95, 1.43, 9.5], [-2.32, 3.82, 9.49], [0.4, 3.83, 9.51], [1.72, 1.45, 9.52], [0.33, 0.56, 11.6], [-1.06, 2.94, 11.48], [1.84, 2.93, 11.58], [3.05, 0.77, 11.56], [2.76, 1.68, 13.63], [0.08, 0.15, 13.72], [0.12, 3.32, 13.92], [3.67, 0.11, 14.21], [-1.78, 3.25, 14.3], [1.01, 1.63, 14.3], [3.66, 0.09, 16.13], [-1.74, 3.21, 16.17], [0.96, 1.66, 16.18], [2.76, 1.64, 16.74], [0.05, 0.08, 16.74], [0.06, 3.22, 16.77], [2.74, 1.61, 18.63], [0.03, 0.05, 18.63], [0.04, 3.17, 18.65], [3.64, 0.05, 19.22], [-1.77, 3.17, 19.22], [0.93, 1.6, 19.22], [-3.61, 6.23, 1.01], [-4.98, 8.59, 1.01], [-2.27, 8.55, 1.01], [-0.88, 6.23, 1.01], [-2.26, 5.44, 3.12], [-3.63, 7.77, 3.12], [-0.92, 7.77, 3.12], [0.44, 5.42, 3.13], [-3.64, 6.19, 5.25], [-4.99, 8.53, 5.26], [-2.29, 8.53, 5.26], [-0.93, 6.19, 5.27], [-2.3, 5.4, 7.38], [-3.65, 7.73, 7.4], [-0.94, 7.72, 7.41], [0.4, 5.4, 7.41], [-3.67, 6.16, 9.51], [-5.0, 8.49, 9.52], [-2.31, 8.51, 9.52], [-0.97, 6.13, 9.56], [-2.41, 5.28, 11.59], [-3.55, 7.71, 11.57], [-0.99, 7.7, 11.55], [0.34, 5.52, 11.7], [0.08, 6.34, 13.74], [-2.62, 4.81, 13.71], [-2.64, 7.89, 13.66], [1.07, 4.91, 14.4], [-4.43, 7.92, 14.23], [-1.73, 6.35, 14.25], [0.98, 4.8, 16.25], [-4.46, 7.89, 16.14], [-1.74, 6.33, 16.16], [0.05, 6.35, 16.77], [-2.66, 4.77, 16.73], [-2.65, 7.88, 16.73], [0.03, 6.3, 18.65], [-2.67, 4.73, 18.63], [-2.67, 7.86, 18.63], [0.94, 4.74, 19.22], [-4.47, 7.85, 19.22], [-1.78, 6.29, 19.22], [1.8, 6.23, 1.01], [0.43, 8.59, 1.01], [3.14, 8.55, 1.01], [4.53, 6.24, 1.01], [3.14, 5.44, 3.12], [1.78, 7.77, 3.12], [4.49, 7.77, 3.12], [5.85, 5.42, 3.12], [1.77, 6.19, 5.26], [0.42, 8.53, 5.26], [3.12, 8.53, 5.26], [4.48, 6.19, 5.25], [3.1, 5.39, 7.38], [1.76, 7.72, 7.4], [4.45, 7.73, 7.39], [5.81, 5.38, 7.39], [1.74, 6.14, 9.57], [0.41, 8.47, 9.52], [3.09, 8.51, 9.52], [4.43, 6.14, 9.5], [3.07, 5.29, 11.61], [1.86, 7.72, 11.59], [4.42, 7.69, 11.52], [5.74, 5.46, 11.56], [5.52, 6.36, 13.64], [2.81, 4.83, 13.74], [2.76, 7.9, 13.67], [6.39, 4.78, 14.23], [0.96, 7.93, 14.24], [3.71, 6.37, 14.23], [6.36, 4.76, 16.14], [0.95, 7.9, 16.15], [3.68, 6.34, 16.15], [5.47, 6.32, 16.74], [2.79, 4.77, 16.76], [2.76, 7.89, 16.73], [5.45, 6.29, 18.63], [2.75, 4.73, 18.65], [2.74, 7.86, 18.63], [6.34, 4.73, 19.22], [0.94, 7.86, 19.22], [3.64, 6.29, 19.22], [0.33, 3.7, 12.57]], "top_of_the_easiest_route_A": [[0.45, 0.8, 24.23], [-0.9, 3.12, 24.23], [1.81, 3.13, 24.2], [3.17, 0.78, 24.23], [3.61, 0.01, 21.11], [-1.79, 3.13, 21.11], [0.91, 1.56, 21.11], [2.7, 1.58, 21.74], [2.7, 4.67, 21.74], [0.03, 3.13, 21.74], [-2.25, 5.48, 24.23], [-3.6, 7.8, 24.23], [-0.89, 7.81, 24.2], [0.47, 5.47, 24.23], [0.9, 4.7, 21.11], [-4.49, 7.81, 21.11], [-1.8, 6.24, 21.11], [-0.0, 6.27, 21.74], [-0.0, 9.36, 21.74], [-2.68, 7.81, 21.74], [3.16, 5.48, 24.23], [1.8, 7.8, 24.23], [4.51, 7.81, 24.2], [5.88, 5.47, 24.23], [6.31, 4.7, 21.11], [0.92, 7.81, 21.11], [3.61, 6.24, 21.11], [5.41, 6.27, 21.74], [5.41, 9.36, 21.74], [2.73, 7.81, 21.74], [-0.9, 1.57, 1.01], [-2.26, 3.93, 1.01], [0.45, 3.9, 1.01], [1.83, 1.58, 1.01], [0.46, 0.81, 3.12], [-0.91, 3.14, 3.12], [1.8, 3.14, 3.12], [3.16, 0.79, 3.12], [-0.9, 1.59, 5.26], [-2.26, 3.93, 5.26], [0.44, 3.93, 5.28], [1.8, 1.59, 5.26], [0.44, 0.81, 7.4], [-0.9, 3.15, 7.42], [1.8, 3.15, 7.4], [3.13, 0.8, 7.36], [-0.89, 1.6, 9.55], [-2.22, 3.91, 9.54], [0.47, 3.97, 9.54], [1.79, 1.57, 9.52], [0.42, 0.66, 11.6], [-0.6, 3.07, 11.64], [1.88, 3.16, 11.53], [3.1, 0.91, 11.61], [2.76, 1.5, 13.71], [0.03, -0.02, 13.67], [0.02, 3.07, 13.74], [3.61, -0.04, 14.29], [-1.75, 3.04, 14.32], [0.95, 1.52, 14.25], [3.62, -0.03, 16.19], [-1.78, 3.08, 16.21], [0.93, 1.54, 16.16], [2.72, 1.54, 16.75], [0.02, -0.02, 16.74], [0.03, 3.1, 16.75], [2.72, 1.56, 18.64], [0.02, -0.01, 18.64], [0.02, 3.11, 18.64], [3.62, -0.0, 19.21], [-1.78, 3.12, 19.21], [0.92, 1.55, 19.22], [-3.6, 6.26, 1.01], [-4.97, 8.62, 1.01], [-2.26, 8.58, 1.01], [-0.88, 6.26, 1.01], [-2.25, 5.49, 3.13], [-3.61, 7.83, 3.12], [-0.9, 7.82, 3.12], [0.45, 5.47, 3.12], [-3.61, 6.27, 5.26], [-4.97, 8.62, 5.26], [-2.25, 8.61, 5.26], [-0.91, 6.27, 5.27], [-2.27, 5.48, 7.41], [-3.6, 7.86, 7.37], [-0.9, 7.84, 7.39], [0.44, 5.5, 7.4], [-3.65, 6.33, 9.45], [-4.95, 8.64, 9.49], [-2.24, 8.68, 9.5], [-0.93, 6.24, 9.52], [-2.13, 4.93, 12.06], [-3.46, 8.02, 11.66], [-0.86, 7.87, 11.52], [0.4, 5.62, 11.61], [0.02, 6.21, 13.71], [-2.65, 4.65, 13.94], [-2.71, 7.79, 13.73], [0.92, 4.65, 14.25], [-4.5, 7.78, 14.26], [-1.76, 6.28, 14.34], [0.92, 4.66, 16.16], [-4.5, 7.79, 16.16], [-1.77, 6.25, 16.21], [0.03, 6.23, 16.75], [-2.68, 4.66, 16.74], [-2.69, 7.8, 16.75], [0.02, 6.24, 18.64], [-2.69, 4.68, 18.64], [-2.69, 7.8, 18.64], [0.92, 4.68, 19.22], [-4.49, 7.8, 19.22], [-1.79, 6.24, 19.21], [1.81, 6.26, 1.01], [0.44, 8.62, 1.01], [3.15, 8.58, 1.01], [4.53, 6.26, 1.01], [3.16, 5.49, 3.12], [1.8, 7.83, 3.12], [4.51, 7.83, 3.12], [5.86, 5.48, 3.12], [1.8, 6.27, 5.26], [0.45, 8.61, 5.26], [3.15, 8.61, 5.25], [4.51, 6.27, 5.26], [3.14, 5.5, 7.39], [1.81, 7.84, 7.4], [4.5, 7.84, 7.4], [5.86, 5.51, 7.39], [1.79, 6.29, 9.52], [0.49, 8.61, 9.5], [3.17, 8.65, 9.52], [4.49, 6.26, 9.51], [3.05, 5.41, 11.58], [1.94, 7.84, 11.59], [4.43, 7.76, 11.54], [5.81, 5.63, 11.61], [5.45, 6.2, 13.7], [2.72, 4.67, 13.67], [2.72, 7.77, 13.67], [6.34, 4.66, 14.25], [0.93, 7.78, 14.23], [3.64, 6.21, 14.24], [6.34, 4.66, 16.16], [0.92, 7.79, 16.14], [3.63, 6.23, 16.15], [5.43, 6.22, 16.75], [2.72, 4.67, 16.74], [2.72, 7.78, 16.74], [5.42, 6.23, 18.64], [2.72, 4.68, 18.63], [2.72, 7.8, 18.64], [6.32, 4.68, 19.22], [0.92, 7.8, 19.22], [3.62, 6.24, 19.22], [-2.78, 6.33, 11.14]]}, "run_times": ["search for forms and paths on the learned potential PET-MAD, 21 runs (96 to 157 atoms): 2 to 2,126 s each on 8 vCPUs (AMD EPYC, Intel Xeon).", "search for forms and paths on the learned potential PET-MAD (157 atoms): 2,385 s on 16 vCPUs (AMD EPYC).", "force constants on the learned potential PET-MAD, from which DFT's optimiser starts, 8 runs (156 to 157 atoms): 43 to 194 s each on 8 vCPUs (AMD EPYC, Intel Xeon).", "r²SCAN relaxations of forms, paths and saddles in the DFT code, 15 runs (156 to 157 atoms): 11 to 121 s each on one H100.", "r²SCAN single point, with a search for lower electronic states, in the DFT code, 7 runs (156 to 157 atoms): 48 to 74 s each on one H100.", "PBEsol stresses of the perfect crystal, for its lattice, in the DFT code (2 atoms): 13 s on 16 vCPUs (AMD EPYC).", "PBEsol single point, with a search for lower electronic states, in the DFT code, 4 runs (156 to 157 atoms): 26 s each on one H100.", "RPBE stresses of the perfect crystal, for its lattice, in the DFT code (2 atoms): 13 s on 16 vCPUs (AMD EPYC).", "RPBE single point, with a search for lower electronic states, in the DFT code, 4 runs (156 to 157 atoms): 30 to 43 s each on one H100.", "r²SCAN single point, with a search for lower electronic states, in the DFT code (156 atoms): 51 s on one H200.", "PBEsol single point, with a search for lower electronic states, in the DFT code (156 atoms): 24 s on one H200.", "RPBE single point, with a search for lower electronic states, in the DFT code (156 atoms): 26 s on one H200.", "r²SCAN relaxations of forms, paths and saddles in the DFT code, 5 runs (96 to 97 atoms): 153 to 1,008 s each on 8 vCPUs (AMD EPYC).", "r²SCAN single point, with a search for lower electronic states, in the DFT code, 4 runs (96 to 97 atoms): 584 to 807 s each on 8 vCPUs (AMD EPYC).", "PBEsol single point, with a search for lower electronic states, in the DFT code, 4 runs (96 to 97 atoms): 351 to 420 s each on 8 vCPUs (AMD EPYC).", "RPBE single point, with a search for lower electronic states, in the DFT code, 4 runs (96 to 97 atoms): 338 to 365 s each on 8 vCPUs (AMD EPYC)."]}